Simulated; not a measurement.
{"property": "segregation of a dopant, solute or vacancy to a planar fault", "host": "RuAl", "host_structure": "B2", "fault": "top of the slip by [0 0 1] on (1 1 0)", "guest": "Hf on a site of Ru", "series": ["Guests on sites of Ru at the top of the slip by [0 0 1] on (1 1 0) in B2 RuAl"], "definition": "A segregation energy is that of the cell with the guest at a site, less that with it at the reference, 9.5 Å from the fault's middle. A negative one means that the fault binds the guest. The crystal has slipped by 0.50 of the vector, where its energy is highest, so a negative one lowers the barrier to slip.", "method": "r²SCAN, with plane waves and PAW, in a fixed periodic cell of 120 sites, in which the faults lie 21 Å apart and the guest 8.4 Å from its images. The learned potential PET-MAD, which knows no charge, relaxed 15 starts, with the guest or its neighbours pushed off each site. r²SCAN relaxed every atom, from each ideal site, keeping each start's symmetry, with each atomic plane's centre held sideways. The plane waves faded out smoothly about a cutoff of 450 eV, with Gaussian smearing of 0.2 eV, and energies are taken to zero width. It was relaxed on 3×3×1 k-points, and its energy is on 9×8×3. The DFT code's search for lower electronic states ran on each final structure, on the coarser mesh, and included magnetic ones. PBEsol and RPBE repeated the main sites as single points on r²SCAN's structures, at 360 and 360 eV. The structures were scaled by 0.998 for PBEsol and 1.013 for RPBE, which brings the pure host to that functional's own volume. There is no spin–orbit coupling, and no vibration or temperature. Neighbours are listed out to 3.15 Å, or to 1.22 times the nearest one's distance if that is more.", "known_errors": "These segregation energies haven't been checked against measurements. Wider or longer cells, or denser k-meshes, moved the energies of ten substitutional solutes in nonmagnetic elemental metals by 0.005 eV (5%) on average, and at most by 0.02. Larger cells weren't tried in compounds. A search with three times the starts and no symmetry changed one of 13 cases drawn at random, none of them an interstitial, by over 0.01 eV. That was Ni in TiN, by 0.06, which can leave its site in several directions. A metal's expansion is an estimate, corrected by the finer mesh's stress and a guessed stiffness, and can differ by 0.05 Å from its relaxed structure's.", "doubts": ["Some of these results are doubtful; see the notes after them."], "segregation_energy_on_the_site_nearest_the_fault's_middle_eV": {"r2SCAN": -0.267, "PBEsol": -0.502, "RPBE": -0.419}, "agreement": "The methods agree on the sign. They span 0.235, or 59% of their mean size.", "sites": [{"height_ang": -0.91, "segregation_energy_eV": {"r2SCAN": -0.267, "PBEsol": -0.502, "RPBE": -0.419}, "r2SCAN": {"without_the_guest": {"neighbours_ang": "1 Al at 2.441, 4 Al at 2.602, 2 Al at 2.675, 2 Ru at 2.983, 2 Ru at 3.102", "bader_charge_e": -1.7, "moment_muB": 0.39}, "neighbours_ang": "1 Al at 2.624, 4 Al at 2.795, 2 Al at 2.853, 2 Ru at 2.867, 2 Ru at 3.036", "move_off_the_site_ang": 0.05, "bader_charge_e": 1.39, "moment_muB": -0.01, "segregation_on_the_coarser_mesh_eV": -0.237}}, {"height_ang": -3.19, "segregation_energy_eV": {"r2SCAN": 0.599, "PBEsol": 0.399, "RPBE": 0.411}, "r2SCAN": {"without_the_guest": {"neighbours_ang": "2 Al at 2.470, 6 Al at 2.583, 2 Ru at 2.954, 2 Ru at 2.983, 2 Ru at 3.102", "bader_charge_e": -2.39, "moment_muB": 0.03}, "neighbours_ang": "2 Ru at 2.706, 4 Al at 2.749, 4 Al at 2.762, 1 Ru at 2.880, 1 Ru at 2.900, 2 Ru at 3.087", "move_off_the_site_ang": 0.12, "bader_charge_e": 1.28, "moment_muB": -0.0, "segregation_on_the_coarser_mesh_eV": 0.622}}, {"height_ang": -5.26, "segregation_energy_eV": {"r2SCAN": -0.115}, "r2SCAN": {"without_the_guest": {"neighbours_ang": "6 Al at 2.585, 2 Al at 2.595, 2 Ru at 2.954, 2 Ru at 2.983, 2 Ru at 3.007", "bader_charge_e": -2.11, "moment_muB": -0.01}, "neighbours_ang": "4 Al at 2.790, 2 Ru at 2.811, 2 Al at 2.812, 2 Al at 2.817, 2 Ru at 2.819, 2 Ru at 2.899", "move_off_the_site_ang": 0.01, "bader_charge_e": 1.35, "moment_muB": -0.01, "segregation_on_the_coarser_mesh_eV": -0.119}}, {"height_ang": -7.4, "segregation_energy_eV": {"r2SCAN": 0.04}, "r2SCAN": {"without_the_guest": {"neighbours_ang": "4 Al at 2.580, 4 Al at 2.584, 2 Ru at 2.969, 2 Ru at 2.983, 2 Ru at 3.007", "bader_charge_e": -2.14, "moment_muB": -0.01}, "neighbours_ang": "4 Al at 2.788, 3 Al at 2.794, 1 Al at 2.798, 2 Ru at 2.813, 2 Ru at 2.832, 2 Ru at 2.897", "move_off_the_site_ang": 0.01, "bader_charge_e": 1.32, "moment_muB": 0.01, "segregation_on_the_coarser_mesh_eV": 0.002}}, {"height_ang": -9.49, "role": "the reference", "stands_at_eV": 0.0, "r2SCAN": {"without_the_guest": {"neighbours_ang": "6 Al at 2.583, 2 Al at 2.592, 2 Ru at 2.969, 2 Ru at 2.983, 2 Ru at 2.992", "bader_charge_e": -2.1, "moment_muB": 0.01}, "neighbours_ang": "4 Al at 2.784, 4 Al at 2.803, 2 Ru at 2.821, 2 Ru at 2.826, 2 Ru at 2.889", "move_off_the_site_ang": 0.02, "bader_charge_e": 1.34, "moment_muB": 0.0}}], "clean_fault_r2SCAN": {"energy_mJ_per_m2": 1130, "expansion_along_the_normal_ang": 0.31, "volume_for_each_site_ang3": 13.47}, "perfect_crystal_r2SCAN": {"space_group": "Pm-3m (221)", "unstrained_cell_to_which_the_indices_refer": {"a_ang": 2.983, "b_ang": 2.983, "c_ang": 2.983, "alpha": 90.0, "beta": 90.0, "gamma": 90.0}, "bulk_modulus_at_fixed_shape_and_sites_GPa": 220}, "structures_r2SCAN": {"about": "The atoms are those nearest the guest, in Å from it, with z along the fault's normal.", "cell_ang": [[0.0, 8.438, 0.0], [-8.95, 0.0, 0.0], [-1.492, 0.0, 21.407]], "at_a_height_of_-0.91_ang": ["Hf 0.000 0.000 0.000", "Al -0.004 0.000 2.624", "Al 1.611 -2.258 -0.350", "Al 1.611 2.258 -0.350", "Al -1.613 -2.257 -0.350", "Al -1.613 2.257 -0.350", "Al 1.570 0.000 -2.382", "Al -1.574 0.000 -2.379", "Ru 2.864 0.000 -0.058", "Ru -2.869 0.000 -0.057", "Ru -0.001 -2.047 -2.242", "Ru -0.001 2.047 -2.242", "Ru 1.509 -2.061 2.097", "Ru 1.509 2.061 2.097", "Ru -1.511 -2.060 2.097", "Ru -1.511 2.060 2.097", "Al 3.001 0.000 2.397", "Al -3.000 0.000 2.399", "Ru 0.001 4.219 -0.059", "Ru 2.991 -2.112 -2.346", "Ru 2.991 2.112 -2.346", "Ru -2.992 -2.114 -2.348", "Ru -2.992 2.114 -2.348", "Ru -0.002 0.000 -4.398", "Ru 1.533 0.000 4.439", "Ru -1.535 0.000 4.442"], "at_the_reference": ["Hf 0.000 0.000 0.000", "Al 1.604 -2.275 -0.039", "Al 1.604 2.275 -0.039", "Al -1.605 -2.276 -0.040", "Al -1.605 2.276 -0.040", "Al 1.611 0.000 2.293", "Al 1.597 0.000 -2.303", "Al -1.611 0.000 2.293", "Al -1.597 0.000 -2.303", "Ru -2.820 0.000 -0.017", "Ru 2.821 0.000 -0.018", "Ru 0.000 -2.010 1.987", "Ru 0.000 2.010 1.987", "Ru 0.000 -2.026 -2.060", "Ru 0.000 2.026 -2.060", "Ru 2.991 -2.112 2.080", "Ru 2.991 2.112 2.080", "Ru -2.991 -2.113 2.080", "Ru -2.991 2.113 2.080", "Ru 0.000 4.219 -0.014", "Ru 0.000 0.000 4.248", "Ru 2.992 -2.112 -2.155", "Ru 2.992 2.112 -2.155", "Ru -2.993 -2.111 -2.155", "Ru -2.993 2.111 -2.155", "Ru -0.001 0.000 -4.264"]}, "notes_on_the_results": {"doubts": ["The two farthest sites differ by 0.040 eV, or 7% of the largest energy near the fault, so the reference is that uncertain.", "r²SCAN gave the host's atoms moments of up to 0.39 μB, though it isn't a magnet, and magnetised the fault even without a guest. It tends to overstate metals' magnetism.", "This is the straight path's top. Without a guest, a path that relaxes sideways is 9% lower in r²SCAN."]}, "run_times": ["r²SCAN relaxation of the perfect crystal, in the DFT code (2 atoms): 15 s on 8 vCPUs (AMD EPYC).", "r²SCAN single points of the perfect crystal, in the DFT code (20 atoms): 61 s on 8 vCPUs (AMD EPYC).", "r²SCAN relaxations and single points along a slip, in the DFT code (20 atoms): 681 s on 16 vCPUs (AMD EPYC).", "a search of a guest's sites and forms on the learned potential PET-MAD (120 atoms): 44 s on 16 vCPUs (AMD EPYC).", "r²SCAN runs of the wide cell without a guest, in the DFT code, 2 runs (120 atoms): 266 to 501 s each on 16 vCPUs (Intel Xeon).", "r²SCAN relaxation and single point of a guest at one site, in the DFT code, 5 runs (120 atoms): 1,492 to 4,431 s each on 32 vCPUs (AMD EPYC, AMD EPYC 9755, Intel Xeon).", "PBEsol search for the perfect crystal's volume, in the DFT code (2 atoms): 6 s on 8 vCPUs (AMD EPYC).", "PBEsol single points on r²SCAN's structures, in the DFT code, 3 runs (120 atoms): 26 to 27 s each on one H100.", "RPBE search for the perfect crystal's volume, in the DFT code (2 atoms): 9 s on 8 vCPUs (AMD EPYC).", "RPBE single points on r²SCAN's structures, in the DFT code, 3 runs (120 atoms): 27 to 30 s each on one H100."]}